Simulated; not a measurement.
{"film": "amorphous Ga₂O₃", "defect": "an oxygen vacancy", "series": "Oxygen vacancies in amorphous Ga₂O₃, from site to site", "method": "Plane-wave PAW DFT in our DFT code, at the one k-point (¼, ¼, ¼) and at the film's own fixed lattice. r²SCAN found the structures, with the middle of a smooth cutoff at 330 eV in the searches and then at 540 eV. HSE06, DD-PBE0 and HISS are single points at those structures, at 510 eV. DD-PBE0 has 1/ε∞ = 0.307 of exact exchange, by the film's calculated ε∞, and HISS is a double range-separated hybrid. An even number of electrons was relaxed without spin, and then tested for a lower magnetic state in r²SCAN, but in the hybrids only at saddles with a narrow gap. \"HSE06, relaxed\" is no single point, but has each structure converged again in HSE06. At each charge DFT relaxed starting structures about the site, and for a full shell that stayed there a learned potential proposed more. The lowest form at the site was taken, which needn't be the lowest in the cell. Where hops were searched, it then settled, step by step, into any lower minimum that it reaches with its electrons kept, either over less than 0.2 eV or, if that minimum is no hop away, by a way no higher than its lowest hop. Values are for the settled form unless they say otherwise. A vacancy lies at that O site of the perfect film which is left over when all O are matched to those by the least movement, so it can move while trapped electrons stay on some of the same metals. An ionised one often settles at another site, and its main level then includes that move. Annealing, which wasn't done, would let an ionised one find lower sites and the glass close up further about it, and so raise its levels. A hop moves an O or H by over 1.5 Å to another site, or changes what an H is bonded to. It keeps any trapped electrons at every minimum and saddle on its way, and in r²SCAN has a barrier back of at least 0.15 eV. Its barrier is r²SCAN's highest saddle over the start, with no zero-point energy or correction for images. Where it has several, those within 0.1 eV of that one were tested too, and some lower ones, as where its prefactor is large. Its rate adds the waiting time over any of them that lengthens the wait by a quarter or more in some method. An untested one may still be the slowest. A rate is along that one way, and counts no time in any minimum but the start. A hop's end may fall further. A single hop may be undone, so these aren't the activation energies of diffusion. Climbing-image nudged elastic bands (NEBs) ran towards the likeliest neighbouring minima. A saddle was sought at each hump, and any that converged was relaxed down both sides, until saddles, or NEBs with no hump, joined the two ends, or a few rounds had run. The lowest hops found are given, with each sort of end in turn. Rates are from harmonic transition-state theory with quantum modes and no thermal expansion, times Skodje and Truhlar's tunnelling factor for a parabolic barrier. A prefactor is one saddle's rate divided by exp(−barrier/kT), so it includes the zero-point energy, which the barrier leaves out. Every method's rate has r²SCAN's prefactor, in which any other mode within 15 cm⁻¹ of zero counts as 15. The modes are the whole cell's, at the lower cutoff. Structures and charges are r²SCAN's. In, Ga and Zn count as bonded to O within 2.65, 2.35 and 2.5 Å, and to H within 2.45, 2.2 and 2.25. A bond to O is broken or made if it passes that by 0.15 Å on both sides. Coordinates are in Å from the O, the vacant site, the H or the middle of two H.", "film's_making": "The film is modelled by 8 cubic, periodic and stoichiometric cells of 180 atoms, with no surface and no hydrogen of their own. A learned potential cooled each from a melt, at 10 K/ps from 1,900 to 700 K, at no pressure. r²SCAN relaxed the cells to zero pressure, though a cube keeps a shear stress of about 1 GPa, and aged them: it put a vacancy (neutral, and +2) or a proton at each O, or a hydride beside each metal atom, relaxed, undid that and relaxed again, and kept any form that was over 0.04 eV lower with no O–O or metal–metal bond. A wider search can still find lower ones. A sputtered or ALD film isn't made so, and its structure may differ.", "known_errors": "At 34 sites r²SCAN's search was repeated with twice the effort and another seed. Of their 50 lowest barriers, 37 stayed within 0.05 eV. The rest moved by a median of 24%, and three several-fold, mostly as the defect began in another form. At the full cutoff and with opposite finite differences, 12 hops' r²SCAN prefactors moved by 0.08 of a decade (root mean square; 20%), but the harmonic approximation itself wasn't tested. Converged again in cells eight times as large, in r²SCAN at the lower cutoff, 61 barriers moved by 0.10 eV (root mean square; 12% of their mean), and most where the defect rearranges the film widely. Nine more had saddles whose filled level lay over r²SCAN's conduction edge or within 0.3 eV of it, and at least four of those ionised. Even with their electrons kept at the defect, the nine fell by 25% on average (17% in HSE06 at those structures), and two by over 75%. At the same structures, 31 r²SCAN barriers differed in VASP by 0.05 eV (root mean square; 6%). Against the RPA at the same structures, 36 barriers of defects with H were on average 12% lower in r²SCAN, and 7 to 8% in HSE06 and DD-PBE0, while HISS's scattered by 12%. For 24 of bare vacancies, the root mean square difference was 5% in HSE06 and DD-PBE0, 10% in r²SCAN and 14% in HISS. ", "lab_check": "We found no measured barrier or rate that is known to be this defect's, so these values are unchecked. Models of films' anneals and transistors' drift that were built on like calculations have missed their tests against measurements.", "cell": {"atoms": "Ga72 O108", "side_Å": 12.74, "film's_density_g/cm³": 5.26}, "site": "cell 3, site 144 (Ga3), an O that was chosen at random, apart from its cell's others", "charges": [{"charge": "+2", "start": {"vacant_O_site_in_the_perfect_film,_which_isn't_the_chosen_one": {"its_metals_(and_how_many_O_each_has)": "Ga at 1.85 Å (5 O), Ga at 1.85 Å (5 O), Ga at 1.90 Å (5 O)", "Bader_charge_e": -1.33, "electron's_potential_energy_over_the_mean_at_O_eV": 0.05}}, "search": "26 relaxations at neighbouring places, 66 NEBs and 64 saddles", "hops": [{"hop": "the vacancy moves", "saddles_on_the_way": 5, "film's_change": {"furthest_move": "O by 2.17 Å", "move_over_0.5_Å": "13 O and 7 Ga", "bonds_broken": "13 Ga–O", "bonds_made": "13 Ga–O"}, "saddle": {"its_unstable_mode_moves_most": "O", "moving_O's_metals": "Ga at 1.77 Å (4 O), Ga at 1.80 Å (4 O)", "atoms_within_3.5_Å_of_the_moving_O_xyz": "O 0.00 0.00 0.00; Ga 1.63 -0.52 0.43; Ga -1.50 -0.01 1.00; O -1.83 1.74 1.30; O 2.55 -0.54 -1.20; O -1.95 0.85 -2.08; O -2.94 -0.66 0.04; O -0.22 -2.79 1.18; Ga 1.70 0.79 -2.40; Ga -0.43 2.86 0.99; O 2.73 0.87 1.29; Ga -0.61 -3.06 -0.56; O 0.52 -0.65 -3.09; O 2.23 -1.48 1.81; Ga -1.35 -0.69 -2.87; O -1.89 -0.83 2.61; O -1.70 -2.26 -1.85", "imaginary_wavenumber_cm⁻¹": 62}, "end": {"metals_about_the_emptied_site": "Ga3"}, "end_over_the_start_eV": {"r²SCAN": -0.33, "HSE06": -0.5, "DD-PBE0": -0.66, "HISS": -0.93, "HSE06, relaxed": -0.49}, "barrier_eV": {"r²SCAN": 0.85, "HSE06": 0.77, "DD-PBE0": 0.69, "HISS": 0.52, "HSE06, relaxed": 0.79}, "barrier's_range_across_methods": {"eV": 0.33, "percent_of_their_mean": 46}, "zero-point_change_eV": 0.05, "other_saddles_that_slow_it": [{"over_r²SCAN's_highest_eV": {"r²SCAN": -0.12, "HSE06": -0.1, "DD-PBE0": -0.08, "HISS": 0.01}, "imaginary_wavenumber_cm⁻¹": 89, "zero-point_change_eV": 0.02, "prefactor_THz": {"100 °C": 4.7, "250 °C": 6.2, "400 °C": 7.1}}, {"over_r²SCAN's_highest_eV": {"r²SCAN": -0.28, "HSE06": -0.18, "DD-PBE0": -0.08, "HISS": 0.12}, "imaginary_wavenumber_cm⁻¹": 72, "zero-point_change_eV": -0.01, "prefactor_THz": {"100 °C": 4.2, "250 °C": 4.3, "400 °C": 4.4}}, {"over_r²SCAN's_highest_eV": {"r²SCAN": -0.37, "HSE06": -0.28, "DD-PBE0": -0.18, "HISS": 0.04}, "imaginary_wavenumber_cm⁻¹": 70, "zero-point_change_eV": -0.02, "prefactor_THz": {"100 °C": 23.0, "250 °C": 23.0, "400 °C": 23.0}}], "rates": {"100 °C": {"prefactor_THz": 2.6, "log10_of_the_rate_per_second": {"r²SCAN": 1.0, "HSE06": 2.0, "DD-PBE0": 3.1, "HISS": 4.0, "HSE06, relaxed": 1.8}, "range_in_decades": 3.0}, "250 °C": {"prefactor_THz": 3.9, "log10_of_the_rate_per_second": {"r²SCAN": 4.4, "HSE06": 5.1, "DD-PBE0": 5.9, "HISS": 6.4, "HSE06, relaxed": 5.0}, "range_in_decades": 2.0}, "400 °C": {"prefactor_THz": 4.6, "log10_of_the_rate_per_second": {"r²SCAN": 6.3, "HSE06": 6.8, "DD-PBE0": 7.4, "HISS": 7.8, "HSE06, relaxed": 6.7}, "range_in_decades": 1.5}}, "notes": ["Its rates count the other saddles given too, while the barrier and the prefactor beside them are those of r²SCAN's highest alone. A height over it is from single points at both saddles, as the search left them, with spin tested only at a narrow gap. Relaxed HSE06 takes HSE06's."]}, {"hop": "the vacancy moves", "saddles_on_the_way": 3, "at_the_highest": "a rearrangement on the way", "film's_change": {"furthest_move": "O by 1.61 Å", "move_over_0.5_Å": "16 O and 8 Ga", "bonds_broken": "11 Ga–O", "bonds_made": "10 Ga–O"}, "saddle": {"its_unstable_mode_moves_most": "O", "moving_O's_metals": "Ga at 1.79 Å (4 O), Ga at 1.85 Å (5 O)", "atoms_within_3.5_Å_of_the_moving_O_xyz": "O 0.00 0.00 0.00; Ga -0.63 0.09 1.67; Ga 0.80 -0.22 -1.65; Ga 1.75 -1.62 1.08; O -0.70 0.63 -2.60; O 2.16 -1.56 -0.76; O 0.44 -1.13 2.62; Ga -2.36 0.43 -1.85; O 2.38 0.81 -1.76; O 0.16 1.46 2.73; O -2.99 -0.64 -0.59; O 2.58 -0.06 1.76; O -2.43 0.17 2.04; O -2.48 2.01 -0.71; Ga -0.92 3.14 -0.77; O -1.32 -3.07 -0.52", "imaginary_wavenumber_cm⁻¹": 122}, "end": {"metals_about_the_emptied_site": "Ga3"}, "end_over_the_start_eV": {"r²SCAN": 0.21, "HSE06": 0.17, "DD-PBE0": 0.12, "HISS": 0.01, "HSE06, relaxed": 0.19}, "barrier_eV": {"r²SCAN": 0.89, "HSE06": 0.88, "DD-PBE0": 0.85, "HISS": 0.78, "HSE06, relaxed": 0.9}, "barrier's_range_across_methods": {"eV": 0.11, "percent_of_their_mean": 13}, "zero-point_change_eV": -0.01, "rates": {"100 °C": {"prefactor_THz": 6.7, "log10_of_the_rate_per_second": {"r²SCAN": 0.8, "HSE06": 0.9, "DD-PBE0": 1.4, "HISS": 2.2, "HSE06, relaxed": 0.7}, "range_in_decades": 1.5}, "250 °C": {"prefactor_THz": 7.4, "log10_of_the_rate_per_second": {"r²SCAN": 4.3, "HSE06": 4.4, "DD-PBE0": 4.7, "HISS": 5.3, "HSE06, relaxed": 4.2}, "range_in_decades": 1.1}, "400 °C": {"prefactor_THz": 7.8, "log10_of_the_rate_per_second": {"r²SCAN": 6.2, "HSE06": 6.3, "DD-PBE0": 6.6, "HISS": 7.0, "HSE06, relaxed": 6.2}, "range_in_decades": 0.9}}}, {"hop": "the vacancy moves", "saddles_on_the_way": 4, "film's_change": {"furthest_move": "O by 1.65 Å", "move_over_0.5_Å": "14 O and 7 Ga", "bonds_broken": "9 Ga–O", "bonds_made": "13 Ga–O"}, "saddle": {"its_unstable_mode_moves_most": "O", "moving_O's_metals": "Ga at 1.80 Å (4 O), Ga at 1.85 Å (5 O)", "atoms_within_3.5_Å_of_the_moving_O_xyz": "O 0.00 0.00 0.00; Ga -0.62 0.07 1.68; Ga 0.78 -0.24 -1.66; Ga 1.72 -1.65 1.08; O 2.15 -1.57 -0.76; O -0.69 0.61 -2.65; O 0.41 -1.21 2.59; O -2.91 -0.43 -0.54; O 2.38 0.77 -1.80; Ga -2.36 0.57 -1.94; O 2.55 -0.10 1.77; O 0.19 1.33 2.83; O -2.42 0.13 2.07; O -1.35 -2.98 -0.51; Ga -0.80 3.16 -0.72; O -0.53 3.24 1.08; O 2.41 2.36 0.88", "imaginary_wavenumber_cm⁻¹": 119}, "end": {"metals_about_the_emptied_site": "Ga3"}, "end_over_the_start_eV": {"r²SCAN": 1.13, "HSE06": 1.03, "DD-PBE0": 0.95, "HISS": 0.88, "HSE06, relaxed": 1.03}, "barrier_eV": {"r²SCAN": 1.48, "HSE06": 1.48, "DD-PBE0": 1.47, "HISS": 1.43, "HSE06, relaxed": 1.5}, "barrier's_range_across_methods": {"eV": 0.06, "percent_of_their_mean": 4}, "zero-point_change_eV": -0.03, "other_saddles_that_slow_it": [{"over_r²SCAN's_highest_eV": {"r²SCAN": -0.04, "HSE06": -0.1, "DD-PBE0": -0.14, "HISS": -0.18}, "imaginary_wavenumber_cm⁻¹": 74, "zero-point_change_eV": 0.02, "prefactor_THz": {"100 °C": 3.1, "250 °C": 3.9, "400 °C": 4.4}}], "rates": {"100 °C": {"prefactor_THz": 40.0, "log10_of_the_rate_per_second": {"r²SCAN": -7.0, "HSE06": -6.6, "DD-PBE0": -6.3, "HISS": -5.8, "HSE06, relaxed": -6.8}, "range_in_decades": 1.2}, "250 °C": {"prefactor_THz": 41.0, "log10_of_the_rate_per_second": {"r²SCAN": -1.3, "HSE06": -1.0, "DD-PBE0": -0.7, "HISS": -0.3, "HSE06, relaxed": -1.1}, "range_in_decades": 1.0}, "400 °C": {"prefactor_THz": 41.0, "log10_of_the_rate_per_second": {"r²SCAN": 1.8, "HSE06": 2.1, "DD-PBE0": 2.3, "HISS": 2.7, "HSE06, relaxed": 2.0}, "range_in_decades": 0.9}}, "notes": ["Its rates count the other saddle given too, while the barrier and the prefactor beside them are those of r²SCAN's highest alone. A height over it is from single points at both saddles, as the search left them, with spin tested only at a narrow gap. Relaxed HSE06 takes HSE06's."]}]}, {"charge": "0", "start": {"vacant_O_site_in_the_perfect_film": {"its_metals_(and_how_many_O_each_has)": "Ga at 1.86 Å (5 O), Ga at 1.89 Å (5 O), Ga at 1.96 Å (5 O)", "Bader_charge_e": -1.32, "electron's_potential_energy_over_the_mean_at_O_eV": -0.2}, "trapped_electrons": {"of_the_highest_filled_level": "Ga with 3 O has 26% (and gains 0.80 e), Ga with 3 O has 16% (and gains 0.50 e)", "closest_of_those_metals": "Ga–Ga at 2.46 Å, against 2.94 in the perfect film"}}, "search": "16 relaxations at neighbouring places, 22 NEBs and 21 saddles", "ionising": "It can give electrons to the conduction band. In r²SCAN the lowest such way found has its top 1.07 eV over the start. That is only an upper bound, and has no rate, since the band lies well over its true edge at this k-point. That way is lower than any hop that was found at this charge, so in r²SCAN it would probably ionise first.", "hops": [{"hop": "the vacancy moves", "saddles_on_the_way": 2, "film's_change": {"furthest_move": "O by 2.54 Å", "move_over_0.5_Å": "4 O and 2 Ga", "bonds_broken": "2 Ga–O", "bonds_made": "5 Ga–O"}, "saddle": {"its_unstable_mode_moves_most": "O", "moving_O's_metals": "Ga at 1.82 Å (4 O), Ga at 2.01 Å (4 O), Ga at 2.06 Å (4 O)", "atoms_within_3.5_Å_of_the_moving_O_xyz": "O 0.00 0.00 0.00; Ga -0.44 1.01 -1.46; Ga 0.85 0.72 1.68; Ga -1.22 -1.64 -0.23; O -0.94 0.88 2.24; O 0.45 -2.57 -0.65; O -1.20 2.52 -0.65; Ga -1.88 1.95 1.03; O 0.98 1.38 -2.66; O -2.39 -1.60 1.30; O 2.02 -0.49 2.60; O 0.08 -2.50 2.21; O -1.58 0.88 -2.94", "imaginary_wavenumber_cm⁻¹": 280}, "end": {"trapped_electrons": {"of_the_highest_filled_level": "Ga with 3 O has 24% (and gains 0.73 e), Ga with 4 O has 15% (and gains 0.47 e)", "closest_of_those_metals": "Ga–Ga at 2.56 Å, against 3.38 in the perfect film"}, "metals_about_the_emptied_site": "Ga2"}, "end_over_the_start_eV": {"r²SCAN": -0.23, "HSE06": -0.16, "DD-PBE0": -0.06, "HISS": 0.15, "HSE06, relaxed": -0.16}, "barrier_eV": {"r²SCAN": 1.44, "HSE06": 1.76, "DD-PBE0": 2.06, "HISS": 2.49, "HSE06, relaxed": 1.75}, "barrier's_range_across_methods": {"eV": 1.06, "percent_of_their_mean": 56}, "zero-point_change_eV": -0.12, "rates": {"100 °C": {"prefactor_THz": 570.0, "log10_of_the_rate_per_second": {"DD-PBE0": -13.0, "HISS": -18.9, "HSE06, relaxed": -8.9}, "range_in_decades": 10.0}, "250 °C": {"prefactor_THz": 310.0, "log10_of_the_rate_per_second": {"DD-PBE0": -5.3, "HISS": -9.5, "HSE06, relaxed": -2.4}, "range_in_decades": 7.2}, "400 °C": {"prefactor_THz": 240.0, "log10_of_the_rate_per_second": {"DD-PBE0": -1.0, "HISS": -4.3, "HSE06, relaxed": 1.3}, "range_in_decades": 5.6}}, "notes": ["At the saddle, in r²SCAN and HSE06, the highest filled level lies over the conduction edge or within 0.3 eV of it, so in a larger cell the band may take its electrons."]}]}], "note_on_the_runs": "A run of rough relaxations has up to four, with the time of all and the steps of the longest.", "run_times": ["rough r²SCAN relaxations of a search, in our DFT code, 8 runs (179 atoms): 304 to 454 s each on 8 vCPUs (AMD EPYC).", "rough r²SCAN bands, with their saddles and descents, in our DFT code, 88 runs (179 atoms): 106 to 2,237 s each on 8 vCPUs (AMD EPYC, Intel Xeon).", "rough r²SCAN relaxations of a search, in our DFT code, 4 runs (179 atoms): 282 to 1,343 s each on 4 vCPUs (AMD EPYC, Intel Xeon).", "r²SCAN saddle search and single point, in our DFT code, 4 runs (179 atoms): 404 to 575 s each on 8 vCPUs (AMD EPYC, Intel Xeon).", "single points in HSE06, DD-PBE0, HISS, with the search for lower states, in our DFT code, 6 runs (179 atoms): 39 to 46 s each on one H100.", "HSE06 saddle search and single point, in our DFT code, 3 runs (179 atoms): 23 to 29 s each on one H100.", "r²SCAN relaxation and single point, in our DFT code, 5 runs (179 atoms): 251 to 413 s each on 8 vCPUs (AMD EPYC, Intel Xeon).", "HSE06 relaxation and single point, in our DFT code, 3 runs (179 atoms): 20 to 24 s each on one H100.", "the whole cell's rough r²SCAN force constants, by finite differences, in our DFT code, 9 runs (179 atoms): 166 to 195 s each on one H100.", "single points in HSE06, DD-PBE0, HISS, with the search for lower states, in our DFT code, 2 runs (179 atoms): 39 to 97 s each on one H200.", "HSE06 saddle search and single point, in our DFT code (179 atoms): 32 s on one H200.", "HSE06 relaxation and single point, in our DFT code (179 atoms): 22 s on one H200.", "the whole cell's rough r²SCAN force constants, by finite differences, in our DFT code, 2 runs (179 atoms): 178 to 179 s each on one H200.", "single points in r²SCAN, HSE06, DD-PBE0, HISS, with the search for lower states, in our DFT code, 7 runs (179 atoms): 36 to 64 s each on one H100."]}